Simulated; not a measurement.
{"formula": "SnSb11", "space_group": "P3m1", "property": "Bader charges", "method": {"name": "r²SCAN+rVV10, with Bader's analysis of the density", "program": "our DFT code", "known_error": "In our tests on over 100 crystals, our DFT code's and VASP's mean charges of an element differed by 0.01 e in the median, and by about 0.3 e at most, in perchlorates, where our DFT code's match a calculation with all the electrons."}, "notes": ["Sites are numbered by element in the order of the structure's list, and are given only where an element's atoms differ by 0.05 e or more.", "A Bader charge is not an oxidation state: in a salt it's usually smaller, and in an alloy it also counts how the atoms share the space.", "Our own script averages the atoms' charges, and gives any maximum of the density on a bond between two like atoms of a non-metal or metalloid to those atoms.", "Electrons between the atoms, as in an electride, count as an atom's unless the density has a maximum there.", "The values leave out spin–orbit coupling."], "values": {"mean_charges_e": {"Sn": 0.26, "Sb": -0.02}, "charges_of_unlike_sites_e": {"Sb1": -0.04, "Sb2": 0.0, "Sb3": 0.02, "Sb4": -0.3, "Sb5": 0.03, "Sb6": 0.0, "Sb7": -0.02, "Sb8": 0.08, "Sb9": -0.01, "Sb10": -0.01, "Sb11": -0.01}, "mean_basin_volumes_Å3": {"Sn": 27.2, "Sb": 30.7}}, "structure": {"cell": {"a": 4.291, "c": 22.891}, "sites": [["Sn", "1a", 0, 0, 0], ["Sb", "1a", 0, 0, 0.2324], ["Sb", "1a", 0, 0, 0.5006], ["Sb", "1a", 0, 0, 0.7346], ["Sb", "1b", "1/3", "2/3", 0.064], ["Sb", "1b", "1/3", "2/3", 0.3334], ["Sb", "1b", "1/3", "2/3", 0.5678], ["Sb", "1b", "1/3", "2/3", 0.8342], ["Sb", "1c", "2/3", "1/3", 0.1648], ["Sb", "1c", "2/3", "1/3", 0.4007], ["Sb", "1c", "2/3", "1/3", 0.6673], ["Sb", "1c", "2/3", "1/3", 0.9023]], "relaxed_in": "r²SCAN+rVV10", "starting_structure": "a guess, made by putting other elements into another crystal's structure, and relaxing or resizing it with learned potentials"}, "ground_state": {"method": "r²SCAN+rVV10", "program": "our DFT code", "energy_above_hull_meV_per_atom": 6, "magnetic_order": "none"}, "run_times": {"this_property": ["Our DFT code, r²SCAN+rVV10 single point with Bader charges (12 atoms, 288 k-points): 21 s on 16 vCPUs (AMD EPYC)."]}}